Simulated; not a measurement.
{"material": "Pnma Ni₂Si(001) on R-3c AlF₃(01-12)", "family": "metals on semiconductors and insulators", "design": {"substrate": "AlF3", "film": "Ni2Si", "fit": 1}, "method": "One abrupt interface between two stoichiometric slabs in vacuum, at 0 K, with the film strained to the substrate. Indices are on the axes of each space group's standard setting. Each crystal was relaxed beforehand in r²SCAN+rVV10 in VASP. The learned potential PET-MAD ranked its faces and endings, and with D3 chose the arrangement, and but for magnetic metals and some other magnets set the film's thinning and inner displacements and each slab's far face, which DFT holds as they are. r²SCAN+rVV10 in our DFT code (PAW, 480 eV, dipole correction) relaxed up to 6 Å on each side of the interface, and the same atoms of each slab alone, for up to three pairs of endings. The values are those of the pair with the highest work of separation less the cost of its two cuts, which is the potential's less what the bare slabs gain in DFT. Band edges are those of the unstrained bulk crystals in HSE06, plus any spin–orbit shift from r²SCAN in VASP, lined up by the atoms' potentials in each slab's middle, and followed to the interface along any field there.", "check_against_measurements": {"summary": "The barriers were compared with published measurements on 249 pairs, whatever face was measured and with a pair's two barriers related by its measured gap, and were 0.45 eV off for electrons and 0.53 for holes (root mean square), with the largest misses on wide gaps. Their differences between two substrates under one metal beat predicting none, though for electrons only narrowly without the gaps of over 5 eV, but those between two metals on one substrate didn't: they were 0.44 eV off against 0.38, though 70% of those measured at 0.2 eV or more had the right sign. The works were compared with those of 62 pairs, mostly from liquid drops on ceramics or glass and then raised by 28% (the median by which the solid metals' calculated surface energies exceed their liquids' measured surface tensions), and were 0.76 J/m² too high on average, most of all on nitrides, SiC and diamond, and their differences were worse than predicting none (1.04 against 0.54 J/m²). The dipole is unchecked. Where two metals' barriers were calculated to differ by 0.65 eV or more, the measured difference was typically a third of that, so a ranking of metals is the calculation's, and may not hold in real contacts. The 25 electron barriers that were calculated at 0.6 eV or less, with 1.5 eV or more for holes, were 0.5 eV too low on average. About a fifth of the library was added after this comparison: most of its magnets, ordered alloys and semimetals, every crystal of over 24 atoms, and those with Pr, Nd or a noble gas. Eleven electron barriers with those metals, seven of them Cr's, were then 0.77 eV off, or 0.43 without Cr on BN, which was 2.2 eV too low. Three more were stopped unfinished.", "properties": {"electron barrier": {"bar": "missed, with an error in a change of substrate of 0.63 eV, against a bar of 0.40 and 1.31 for predicting no change", "least_change_taken_as_resolved": "0.65 eV"}, "hole barrier": {"bar": "missed, with an error in a change of substrate of 0.80 eV, against a bar of 0.40 and 1.71 for predicting no change", "least_change_taken_as_resolved": "0.8 eV"}}, "failed": {"a barrier's change between two metals on one substrate": "an error of 0.44 eV, against a bar of 0.40 and 0.38 for predicting no change", "work of separation": "an error in a change of 1.04 J/m², against a bar of 0.45 and 0.54 for predicting no change"}}, "known_limit": "Against measurements of liquid metals on crystals with a gap, this method's works of separation did worse than predicting no change. They are those of ideal, clean faces, and can be many times the measured ones, above all on diamond, SiC and nitrides. Our DFT code often warns that a k-mesh, which is shifted off Γ, lacks the crystal's symmetry. For 107 bulk crystals with that warning, the HSE06 gaps were within 0.1 eV of VASP's. Its effect on the slabs is untested.", "warnings": ["Nothing tests how far the two crystals would react in time, or whether this interface could be grown. Other faces, endings or oxygen contents can give very different values."], "caution": "Some of these results are doubtful; see the notes after them.", "substrate": {"formula": "AlF3", "space_group": "R-3c", "lattice_lengths_A": [4.795, 4.795, 12.48], "face": "(01-12)", "cells_in_the_ending": 1, "outer_planes_before_relaxing": "F, F₂ at 1.4 Å, Al₂ at 1.7 Å, F₂ at 2.1 Å (the cut goes through a plane of F₂, and leaves it partly filled, with F)", "on_the_relaxed_bare_face": "each element's outermost atom lies at a depth of 0.0 Å for F and 1.6 Å for Al", "hse06_gap_eV": 10.75, "r2scan_rvv10_gap_without_spin_orbit_coupling_eV": 9.22, "spin_orbit_coupling_included": false, "bare_ionisation_energy_eV": 13.59, "bare_electron_affinity_eV": 2.84}, "film": {"formula": "Ni2Si", "space_group": "Pnma", "lattice_lengths_A": [4.913, 3.698, 6.996], "face": "(001)", "cells_in_the_ending": 1, "outer_planes_before_relaxing": "Ni, Si at 0.6 Å, Ni at 1.0 Å, Ni at 1.9 Å", "on_the_relaxed_bare_face": "each element's outermost atom lies at a depth of 0.0 Å for Ni and 0.5 Å for Si", "note": "The lattice lengths are the unstrained crystal's, and the bare levels the strained film's.", "bare_work_function_eV": 4.71}, "fit": "4 cells of Ni₂Si(001) on 3 of AlF₃(01-12), with [100] along [2-1-10], in 71.9 Å² and 240 atoms; the film is strained by +1.3% and −2.4% in the plane and +0.6% along its normal", "values": {"electron_barrier_eV": 2.96, "hole_barrier_eV": 7.79, "work_of_separation_J_per_m2": 0.54, "shortest_distance_across_A": 1.95, "interface_dipole_eV": -1.09}, "standard_errors": {"work_of_separation_J_per_m2": 0.05, "electron_barrier_eV": 0.62, "hole_barrier_eV": 0.62, "interface_dipole_eV": 0.57, "shortest_distance_across_A": 0.04}, "definitions": {"electron_barrier_eV": "The substrate's conduction edge less the Fermi level.", "hole_barrier_eV": "The Fermi level less the substrate's valence edge.", "work_of_separation_J_per_m2": "The energy to part the interface into two relaxed slabs, with the film still strained.", "shortest_distance_across_A": "The shortest distance between an atom of the substrate and one of the film.", "interface_dipole_eV": "How far joining raises the film's levels against the substrate's, from where a common vacuum level puts them.", "standard_errors": "Rough allowances for tied endings, a field in a slab, charge in r²SCAN's bands or a semimetal's gap on the k-mesh. They aren't statistical, and leave out the method's own error."}, "search": ["the learned potential PET-MAD, with D3's dispersion, relaxed 96 placings of 3 pairs of endings, and has a work of separation of 0.76 J/m² for this one", "AlF₃ ends, before relaxing and in one cell of its face, in F, F₂ at 1.4 Å, Al₂ at 1.7 Å, F₂ at 2.1 Å (the cut goes through a plane of F₂, and leaves it partly filled, with F)", "Ni₂Si ends, before relaxing and in one cell of its face, in Ni, Si at 0.6 Å, Ni at 1.0 Å, Ni at 1.9 Å"], "other_endings": ["in the same DFT with Ni₂Si ending in Ni, Si at 0.4 Å, Ni at 1.0 Å, Ni at 1.6 Å, which ranks 0.07 J/m² behind: electron barrier 1.72 eV, hole barrier 9.03 eV, dipole +0.05 eV and work of separation 0.44 J/m², with a bare work function of 4.60 eV for Ni₂Si and Ni–F nearest across (its joined cell's furthest atom, of Ni, moved 0.20 Å)", "in the same DFT with Ni₂Si ending in Si, Ni at 0.4 Å, Ni at 1.2 Å, Si at 1.6 Å, which ranks 0.19 J/m² behind: electron barrier 2.90 eV, hole barrier 7.85 eV, dipole −0.71 eV and work of separation 0.38 J/m², with a bare work function of 5.03 eV for Ni₂Si and Ni–F nearest across (its joined cell's furthest atom, of Si, moved 0.29 Å)", "another pair of endings ties with the first, in this ranking or in the potential's alone, so its values could have come first"], "bonding": "shortest distance across 1.95 Å (Ni–F, the film's atom first); contacts within 1.17 times their covalent radii and 0.7 Å of both atoms' shortest: Ni–F 4.2 per nm² at 1.95–2.04 Å", "structure": {"cell_A": [[4.795, 0.0, 0.0], [0.0, 14.991, 0.0], [0.0, 0.0, 50.4]], "symbols": "F F F Al Al F F F F F F Al Al F F F F F F Al Al F F F F F F Al Al F F F F F F Al Al F F F F F F Al Al F F F F F F Al Al F F F F F F Al Al F F F F F F Al Al F F F F F F Al Al F F F F F F Al Al F F F F F F Al Al F F F F F F Al Al F F F F F F Al Al F F F F F F Al Al F F F F F F Al Al F F F F F F Al Al F F F F F F Al Al F F F Ni Si Ni Ni Si Ni Ni Si Ni Ni Si Ni Ni Si Ni Ni Si Ni Ni Si Ni Ni Si Ni Ni Si Ni Ni Si Ni Ni Si Ni Ni Si Ni Ni Si Ni Ni Si Ni Ni Si Ni Ni Si Ni Ni Si Ni Ni Si Ni Ni Si Ni Ni Si Ni Ni Si Ni Ni Si Ni Ni Si Ni Ni Si Ni Ni Si Ni Ni Si Ni Ni Si Ni Ni Si Ni Ni Si Ni Ni Si Ni Ni Si Ni Ni Si Ni", "substrate_atoms": 144, "positions_from_the_learned_potential_A": [[4.31, 1.12, 7.5], [1.52, 2.05, 8.89], [1.11, 4.5, 8.83], [0.03, 0.99, 9.09], [2.39, 3.46, 9.44], [3.43, 4.88, 9.55], [3.85, 2.48, 9.6], [1.85, 3.39, 11.08], [0.47, 0.88, 10.94], [3.83, 4.3, 12.38], [3.35, 1.81, 12.38], [2.4, 3.29, 12.78], [0.01, 0.79, 12.7], [0.96, 2.27, 13.1], [1.44, 4.77, 13.1], [4.31, 0.69, 14.48], [2.88, 3.19, 14.48], [1.44, 1.61, 15.86], [0.96, 4.11, 15.86], [4.8, 0.59, 16.2], [2.4, 3.09, 16.2], [3.35, 4.57, 16.55], [3.84, 2.07, 16.55], [1.91, 2.99, 17.93], [0.48, 0.49, 17.93], [3.84, 3.91, 19.31], [3.35, 1.41, 19.31], [2.4, 2.89, 19.66], [4.8, 0.4, 19.66], [0.96, 1.88, 20.01], [1.44, 4.38, 20.01], [4.31, 0.3, 21.39], [2.88, 2.8, 21.39], [1.46, 1.21, 22.79], [0.96, 3.7, 22.82], [0.01, 0.19, 23.07], [2.42, 2.69, 23.12], [3.37, 4.17, 23.51], [3.86, 1.67, 23.5], [1.95, 2.61, 24.92], [0.56, 0.06, 24.79], [3.83, 3.54, 26.45], [3.33, 0.93, 26.16], [2.38, 2.43, 26.67], [0.01, 14.98, 26.43], [0.85, 1.44, 26.94], [1.41, 3.93, 27.08], [2.86, 2.04, 28.27], [4.31, 6.12, 7.5], [1.52, 7.04, 8.89], [1.11, 9.5, 8.83], [0.03, 5.98, 9.09], [2.39, 8.46, 9.44], [3.43, 9.88, 9.55], [3.85, 7.48, 9.6], [1.85, 8.39, 11.08], [0.47, 5.88, 10.94], [3.83, 9.3, 12.38], [3.35, 6.81, 12.38], [2.4, 8.29, 12.78], [0.01, 5.79, 12.7], [0.96, 7.27, 13.1], [1.44, 9.77, 13.1], [4.31, 5.69, 14.48], [2.88, 8.19, 14.48], [1.44, 6.61, 15.86], [0.96, 9.11, 15.86], [4.8, 5.59, 16.2], [2.4, 8.09, 16.2], [3.35, 9.57, 16.55], [3.84, 7.07, 16.55], [1.91, 7.99, 17.93], [0.48, 5.49, 17.93], [3.84, 8.91, 19.31], [3.35, 6.41, 19.31], [2.4, 7.89, 19.66], [4.8, 5.39, 19.66], [0.96, 6.87, 20.01], [1.44, 9.37, 20.01], [4.31, 5.29, 21.39], [2.88, 7.79, 21.39], [1.46, 6.19, 22.81], [0.96, 8.68, 22.8], [0.01, 5.19, 23.1], [2.42, 7.68, 23.12], [3.37, 9.17, 23.5], [3.86, 6.67, 23.51], [1.94, 7.55, 24.92], [0.5, 5.08, 24.88], [3.82, 8.57, 26.19], [3.42, 6.01, 26.46], [2.4, 7.53, 26.66], [0.07, 4.99, 26.58], [1.0, 6.43, 27.05], [1.32, 9.0, 26.96], [2.91, 7.73, 28.3], [4.31, 11.12, 7.5], [1.52, 12.04, 8.89], [1.11, 14.5, 8.83], [0.03, 10.98, 9.09], [2.39, 13.46, 9.44], [3.43, 14.87, 9.55], [3.85, 12.48, 9.6], [1.85, 13.38, 11.08], [0.47, 10.88, 10.94], [3.83, 14.3, 12.38], [3.35, 11.8, 12.38], [2.4, 13.28, 12.78], [0.01, 10.79, 12.7], [0.96, 12.27, 13.1], [1.44, 14.76, 13.1], [4.31, 10.69, 14.48], [2.88, 13.18, 14.48], [1.44, 11.6, 15.86], [0.96, 14.1, 15.86], [4.8, 10.59, 16.2], [2.4, 13.09, 16.2], [3.35, 14.57, 16.55], [3.84, 12.07, 16.55], [1.91, 12.99, 17.93], [0.48, 10.49, 17.93], [3.84, 13.9, 19.31], [3.35, 11.41, 19.31], [2.4, 12.89, 19.66], [4.8, 10.39, 19.66], [0.96, 11.87, 20.01], [1.44, 14.37, 20.01], [4.31, 10.29, 21.39], [2.88, 12.79, 21.39], [1.46, 11.2, 22.76], [0.96, 13.68, 22.77], [0.01, 10.19, 23.06], [2.41, 12.68, 23.11], [3.37, 14.17, 23.5], [3.85, 11.66, 23.5], [1.93, 12.59, 24.9], [0.56, 10.13, 24.79], [3.81, 13.53, 26.37], [3.31, 10.96, 26.32], [2.33, 12.49, 26.66], [0.01, 10.02, 26.41], [0.85, 11.46, 26.96], [1.35, 13.98, 27.0], [2.76, 12.36, 28.31], [1.58, 8.65, 42.9], [2.72, 10.52, 42.39], [0.22, 10.52, 41.99], [3.45, 8.65, 41.23], [0.88, 8.65, 40.78], [2.08, 10.52, 40.09], [4.47, 10.52, 39.54], [3.29, 8.65, 38.9], [1.02, 8.65, 38.49], [2.65, 10.52, 37.68], [0.38, 10.53, 37.28], [4.0, 8.66, 36.63], [1.6, 8.65, 36.03], [2.78, 10.53, 35.38], [0.26, 10.53, 35.0], [3.41, 8.66, 34.16], [0.89, 8.66, 33.77], [2.06, 10.54, 33.11], [4.46, 10.53, 32.59], [3.3, 8.66, 31.85], [1.04, 8.65, 31.44], [2.63, 10.51, 30.69], [0.3, 10.49, 30.29], [4.06, 8.6, 29.69], [1.58, 12.4, 42.9], [2.72, 14.27, 42.39], [0.22, 14.27, 41.99], [3.45, 12.4, 41.23], [0.88, 12.4, 40.78], [2.08, 14.27, 40.09], [4.47, 14.27, 39.54], [3.29, 12.4, 38.9], [1.02, 12.4, 38.49], [2.65, 14.27, 37.68], [0.38, 14.28, 37.28], [4.0, 12.4, 36.63], [1.6, 12.4, 36.03], [2.78, 14.28, 35.38], [0.26, 14.28, 35.0], [3.41, 12.41, 34.16], [0.89, 12.41, 33.76], [2.06, 14.28, 33.11], [4.46, 14.28, 32.58], [3.26, 12.41, 31.86], [1.01, 12.41, 31.43], [2.63, 14.3, 30.69], [0.29, 14.32, 30.27], [4.06, 12.41, 29.73], [1.58, 1.15, 42.9], [2.72, 3.03, 42.39], [0.22, 3.03, 41.99], [3.45, 1.15, 41.23], [0.88, 1.15, 40.78], [2.08, 3.03, 40.09], [4.47, 3.03, 39.54], [3.29, 1.15, 38.9], [1.02, 1.16, 38.49], [2.65, 3.02, 37.68], [0.38, 3.04, 37.28], [4.0, 1.16, 36.63], [1.6, 1.16, 36.03], [2.78, 3.04, 35.38], [0.26, 3.03, 35.0], [3.41, 1.16, 34.16], [0.89, 1.16, 33.77], [2.07, 3.03, 33.13], [4.48, 3.03, 32.59], [3.3, 1.16, 31.85], [1.03, 1.17, 31.43], [2.65, 3.07, 30.71], [0.37, 3.07, 30.31], [4.05, 1.23, 29.68], [1.58, 4.9, 42.9], [2.72, 6.78, 42.39], [0.22, 6.78, 41.99], [3.45, 4.9, 41.23], [0.88, 4.9, 40.78], [2.08, 6.77, 40.09], [4.47, 6.78, 39.54], [3.29, 4.9, 38.9], [1.02, 4.91, 38.49], [2.65, 6.77, 37.68], [0.38, 6.79, 37.28], [4.0, 4.91, 36.63], [1.6, 4.91, 36.03], [2.78, 6.78, 35.38], [0.26, 6.79, 35.0], [3.42, 4.91, 34.19], [0.9, 4.91, 33.79], [2.07, 6.79, 33.13], [4.48, 6.78, 32.59], [3.31, 4.91, 31.92], [1.08, 4.91, 31.49], [2.65, 6.74, 30.71], [0.36, 6.74, 30.32], [4.05, 4.9, 29.77]], "relaxed_positions_A": [[4.31, 1.12, 7.5], [1.52, 2.05, 8.89], [1.11, 4.5, 8.83], [0.03, 0.99, 9.09], [2.39, 3.46, 9.44], [3.43, 4.88, 9.55], [3.85, 2.48, 9.6], [1.85, 3.39, 11.08], [0.47, 0.88, 10.94], [3.83, 4.3, 12.38], [3.35, 1.81, 12.38], [2.4, 3.29, 12.78], [0.01, 0.79, 12.7], [0.96, 2.27, 13.1], [1.44, 4.77, 13.1], [4.31, 0.69, 14.48], [2.88, 3.19, 14.48], [1.44, 1.61, 15.86], [0.96, 4.11, 15.86], [4.8, 0.59, 16.2], [2.4, 3.09, 16.2], [3.35, 4.57, 16.55], [3.84, 2.07, 16.55], [1.91, 2.99, 17.93], [0.48, 0.49, 17.93], [3.84, 3.91, 19.31], [3.35, 1.41, 19.31], [2.4, 2.89, 19.66], [4.8, 0.4, 19.66], [0.96, 1.88, 20.01], [1.44, 4.38, 20.01], [4.31, 0.3, 21.39], [2.88, 2.8, 21.39], [1.45, 1.22, 22.75], [0.95, 3.71, 22.81], [0.01, 0.2, 23.08], [2.4, 2.7, 23.14], [3.34, 4.18, 23.48], [3.85, 1.68, 23.47], [1.94, 2.6, 24.88], [0.53, 0.06, 24.78], [3.81, 3.53, 26.37], [3.32, 0.95, 26.14], [2.38, 2.47, 26.65], [-0.01, 15.0, 26.45], [0.86, 1.46, 26.9], [1.42, 3.95, 27.02], [2.84, 2.06, 28.25], [4.31, 6.12, 7.5], [1.52, 7.04, 8.89], [1.11, 9.5, 8.83], [0.03, 5.98, 9.09], [2.39, 8.46, 9.44], [3.43, 9.88, 9.55], [3.85, 7.48, 9.6], [1.85, 8.39, 11.08], [0.47, 5.88, 10.94], [3.83, 9.3, 12.38], [3.35, 6.81, 12.38], [2.4, 8.29, 12.78], [0.01, 5.79, 12.7], [0.96, 7.27, 13.1], [1.44, 9.77, 13.1], [4.31, 5.69, 14.48], [2.88, 8.19, 14.48], [1.44, 6.61, 15.86], [0.96, 9.11, 15.86], [4.8, 5.59, 16.2], [2.4, 8.09, 16.2], [3.35, 9.57, 16.55], [3.84, 7.07, 16.55], [1.91, 7.99, 17.93], [0.48, 5.49, 17.93], [3.84, 8.91, 19.31], [3.35, 6.41, 19.31], [2.4, 7.89, 19.66], [4.8, 5.39, 19.66], [0.96, 6.87, 20.01], [1.44, 9.37, 20.01], [4.31, 5.29, 21.39], [2.88, 7.79, 21.39], [1.44, 6.2, 22.82], [0.96, 8.7, 22.76], [-0.0, 5.19, 23.18], [2.4, 7.69, 23.14], [3.36, 9.18, 23.47], [3.84, 6.68, 23.48], [1.92, 7.6, 24.88], [0.42, 5.08, 24.93], [3.81, 8.59, 26.19], [3.36, 6.04, 26.38], [2.38, 7.53, 26.65], [-0.01, 5.0, 26.77], [0.97, 6.49, 26.99], [1.34, 9.02, 26.92], [2.89, 7.72, 28.28], [4.31, 11.12, 7.5], [1.52, 12.04, 8.89], [1.11, 14.5, 8.83], [0.03, 10.98, 9.09], [2.39, 13.46, 9.44], [3.43, 14.87, 9.55], [3.85, 12.48, 9.6], [1.85, 13.38, 11.08], [0.47, 10.88, 10.94], [3.83, 14.3, 12.38], [3.35, 11.8, 12.38], [2.4, 13.28, 12.78], [0.01, 10.79, 12.7], [0.96, 12.27, 13.1], [1.44, 14.76, 13.1], [4.31, 10.69, 14.48], [2.88, 13.18, 14.48], [1.44, 11.6, 15.86], [0.96, 14.1, 15.86], [4.8, 10.59, 16.2], [2.4, 13.09, 16.2], [3.35, 14.57, 16.55], [3.84, 12.07, 16.55], [1.91, 12.99, 17.93], [0.48, 10.49, 17.93], [3.84, 13.9, 19.31], [3.35, 11.41, 19.31], [2.4, 12.89, 19.66], [4.8, 10.39, 19.66], [0.96, 11.87, 20.01], [1.44, 14.37, 20.01], [4.31, 10.29, 21.39], [2.88, 12.79, 21.39], [1.45, 11.22, 22.74], [0.95, 13.7, 22.74], [0.0, 10.19, 23.08], [2.4, 12.69, 23.12], [3.37, 14.17, 23.47], [3.84, 11.68, 23.47], [1.92, 12.59, 24.87], [0.53, 10.13, 24.78], [3.8, 13.54, 26.3], [3.32, 10.99, 26.26], [2.34, 12.5, 26.63], [-0.01, 10.02, 26.44], [0.86, 11.48, 26.91], [1.35, 13.99, 26.95], [2.79, 12.37, 28.26], [1.63, 8.65, 42.86], [2.77, 10.52, 42.36], [0.28, 10.52, 41.96], [3.51, 8.65, 41.19], [0.94, 8.65, 40.75], [2.14, 10.52, 40.05], [4.53, 10.52, 39.51], [3.35, 8.65, 38.87], [1.07, 8.65, 38.46], [2.71, 10.52, 37.65], [0.44, 10.53, 37.25], [4.06, 8.65, 36.59], [1.66, 8.65, 36.0], [2.84, 10.53, 35.34], [0.31, 10.53, 34.96], [3.45, 8.66, 34.12], [0.91, 8.66, 33.71], [2.1, 10.53, 33.08], [4.51, 10.53, 32.52], [3.32, 8.65, 31.82], [1.09, 8.63, 31.38], [2.68, 10.51, 30.65], [0.39, 10.49, 30.21], [4.07, 8.6, 29.66], [1.63, 12.4, 42.86], [2.77, 14.27, 42.36], [0.28, 14.27, 41.96], [3.51, 12.39, 41.19], [0.94, 12.4, 40.75], [2.14, 14.27, 40.05], [4.53, 14.27, 39.51], [3.35, 12.39, 38.87], [1.07, 12.4, 38.46], [2.71, 14.26, 37.65], [0.44, 14.28, 37.25], [4.06, 12.4, 36.59], [1.66, 12.4, 36.0], [2.84, 14.28, 35.34], [0.31, 14.28, 34.96], [3.45, 12.4, 34.13], [0.9, 12.4, 33.71], [2.1, 14.28, 33.08], [4.51, 14.28, 32.52], [3.28, 12.41, 31.84], [1.06, 12.41, 31.38], [2.67, 14.3, 30.64], [0.38, 14.32, 30.2], [4.07, 12.4, 29.73], [1.63, 1.15, 42.86], [2.77, 3.03, 42.36], [0.28, 3.03, 41.96], [3.51, 1.15, 41.19], [0.94, 1.15, 40.75], [2.14, 3.02, 40.05], [4.53, 3.03, 39.51], [3.35, 1.15, 38.87], [1.07, 1.16, 38.46], [2.71, 3.02, 37.65], [0.44, 3.04, 37.25], [4.06, 1.16, 36.59], [1.66, 1.16, 36.0], [2.84, 3.04, 35.34], [0.3, 3.03, 34.95], [3.45, 1.16, 34.12], [0.9, 1.16, 33.71], [2.12, 3.03, 33.08], [4.53, 3.04, 32.5], [3.31, 1.16, 31.82], [1.08, 1.19, 31.37], [2.71, 3.08, 30.64], [0.43, 3.1, 30.2], [4.06, 1.22, 29.65], [1.63, 4.9, 42.86], [2.77, 6.77, 42.36], [0.28, 6.77, 41.96], [3.51, 4.9, 41.19], [0.94, 4.9, 40.75], [2.14, 6.77, 40.05], [4.53, 6.78, 39.51], [3.35, 4.9, 38.87], [1.07, 4.9, 38.46], [2.71, 6.77, 37.65], [0.44, 6.78, 37.25], [4.06, 4.91, 36.59], [1.66, 4.9, 36.0], [2.84, 6.78, 35.34], [0.3, 6.79, 34.95], [3.45, 4.91, 34.13], [0.91, 4.91, 33.74], [2.12, 6.79, 33.08], [4.53, 6.78, 32.5], [3.37, 4.91, 31.84], [1.15, 4.91, 31.44], [2.71, 6.73, 30.64], [0.43, 6.71, 30.21], [4.09, 4.91, 29.59]], "largest_force_eV_per_A": 0.088}, "notes_on_the_results": {"warnings": ["AlF₃'s bare levels, and so the dipole, are those of its partly filled plane, and may be far from a real surface's. So may the line-up, where the crystals hardly bond."]}, "run_times": ["structure search with the learned potential PET-MAD and D3 (240 atoms): 969 s on 16 vCPUs (Intel Xeon).", "r²SCAN+rVV10 potentials and edges of a bulk crystal in our DFT code (8 atoms): 9 s on 16 vCPUs (AMD EPYC).", "HSE06 band edges of a bulk crystal in our DFT code (8 atoms): 10 s on 16 vCPUs (Intel Xeon).", "r²SCAN+rVV10 relaxation of a slab in our DFT code, 7 runs (96 to 240 atoms): 105 to 2,494 s each on 16 vCPUs (AMD EPYC).", "r²SCAN+rVV10 single point of a slab in our DFT code, 3 runs (240 atoms): 420 to 672 s each on 60 vCPUs (AMD EPYC, Intel Xeon).", "r²SCAN+rVV10 single point of a slab in our DFT code, 4 runs (96 to 144 atoms): 57 to 153 s each on 16 vCPUs (AMD EPYC)."]}